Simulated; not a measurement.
{"subject": "Diffusion of Sn along the Σ11 (113)[1-10] symmetric tilt boundary of Rh (fcc)", "series": ["Solutes and the host's own atoms diffusing along the Σ11 (113)[1-10] symmetric tilt boundary of Rh (fcc), in which the moving element changes", "Diffusion of Sn along grain boundaries of Rh (fcc), in which the boundary changes", "Diffusion of Sn along the Σ11 (113)[1-10] symmetric tilt boundary of metals, in which the host changes"], "method": "Plane-wave PAW r²SCAN, at a cutoff of 450 eV, with no spin–orbit coupling, zero-point energy, tunnelling or entropy. The periodic cell has 168 sites and one defect, 8.9 Å from its images. Its size is fixed, as are the atoms at its second boundary, 13.9 Å away. The perfect crystal's cell has 108 sites, and meshes that are about as dense. A learned potential proposed the defect's forms and the hops between them, some of several atoms at once, within about 4.5 Å of the boundary. An optimiser of ours then relaxed on r²SCAN's forces the forms that might be lowest, and the forms and saddles of the lowest routes, aiming at 0.03 eV/Å, on 5 k-points and with a Gaussian smearing of 0.25 eV. Those runs had no spin. It passed by those of the host's hops that the potential, corrected by the case's DFT results, put about 0.3 eV or more under their route's top. Hops in which atoms pass from site to site in a ring round the cell were left out. Each relaxed hop was traced from end to end, in steps that move no atom by more than about 1 Å, so a short one may have no points but its ends and its top. No frequencies were calculated. Each energy is a single point on 24 k-points, with a search for lower electronic states, extrapolated from a smearing of 0.15 eV. There the program solves a few k-points and interpolates to the rest, and the search's trials take a coarser mesh. The other methods are such single points on r²SCAN's deciding structures, on 24 k-points, scaled to their own volume of Rh: PBEsol (360 eV, lengths × 0.9943) and RPBE (360 eV, lengths × 1.0142). Lengths, charges and moments are r²SCAN's. A route is a chain of hops that carries Sn on without end, at least partly along the named direction, and its migration barrier is its highest point over that defect's lowest form. A guest and its vacancy or extra atom travel together, within about half the cell's width, so routes on which they part are left out. Each activation energy counts from the lowest state in its own cell, so where the boundary binds the mover it can have a higher one than the crystal and still carry more. An activation energy adds the cost of forming that defect from the lowest state of Sn in the same cell, with the host's atoms taken from or given to the perfect crystal.", "known_errors": "In random cases without a gap, a second search, twice as hard and on another potential, changed the easiest direction's value by 0.03 eV on average (2% of the mean value), and by over 0.1 eV in 4 of 32, and the other direction's by 0.02 eV on average (1% of the mean value), and by over 0.1 eV in 3 of 32. In tests, mostly of metals' grain boundaries, a new search in a cell of about twice the area changed the easiest direction's value by 0.15 eV on average (8% of the mean value), and by over 0.1 eV in 7 of 12, and the other direction's by 0.13 eV on average (6% of the mean value), and by over 0.1 eV in 3 of 11. One ordered boundary or interface at 0 K isn't a real one, which is more disordered and has many routes.", "lab_check": "This sort missed its lab check, of activation energies in metals. Differences between guests in one metal were off by 0.41 eV, or 148% of their measured size. Differences between metals' self-diffusion were off by 0.50 eV, or 54% of their measured size. Most guests' measurements are of the triple product, which includes segregation, and were compared with the route's top over the guest in the perfect crystal. The median of three of our higher-energy boundaries stood for a polycrystal. Each was taken in its easiest direction, though a real polycrystal needs the harder ones too.", "clean_boundary": {"method": "r²SCAN", "crystal": "fcc", "sigma": 11, "disorientation_deg": 50.48, "energy_J_m2": 0.515, "excess_volume_A": 0.12, "work_of_separation_J_m2": 4.86, "roomiest_hole_radius_A": 2.05, "roomiest_hole_radius_in_the_bulk_A": 1.9, "repeat_in_coincidence_cells": 1, "found_by": "A search of 3,020 trials on interatomic potentials, ranked by the learned PET-MAD, varied the grains' slide, the boundary's number of atoms and its repeat, at the crystal's composition. r²SCAN relaxed the lowest candidates, and this is the lowest of those that ended soundly, or the simplest that ties with it."}, "in_the_perfect_crystal": [{"defect": "Sn on a site", "searched": {"PET-MAD": {"starts": 5, "forms": 1}, "r²SCAN": {"forms": 1}}, "forms": [{"form": "A", "Sn": {"neighbours_A": {"Rh": [2.73, 2.73, 2.73, 2.73, 2.73, 2.73, 2.73, 2.73, 2.73, 2.73, 2.73, 2.73]}, "next_atom_beyond_those_A": 3.8, "Voronoi_volume_A3": 14.4, "from_the_nearest_Rh_site_A": 0.0, "Bader_charge_e": 0.91}, "over_the_lowest_form_eV": {"r²SCAN": 0.0}}], "lowest_form_over_the_lowest_state_of_Sn_here_eV": {"r²SCAN": 0.0, "PBEsol": 0.0, "RPBE": 0.0}}, {"defect": "Sn in place of Rh, with one Rh vacancy", "searched": {"PET-MAD": {"starts": 20, "forms": 4, "paths": 9}, "r²SCAN": {"forms": 2, "paths": 2, "further_tops_looked_at": 1}}, "forms": [{"form": "A", "Sn": {"neighbours_A": {"Rh": [2.67, 2.67, 2.67, 2.67, 2.73, 2.73, 2.79, 2.79, 2.79, 2.79, 2.84]}, "next_atom_beyond_those_A": 3.66, "Voronoi_volume_A3": 15.8, "from_the_nearest_Rh_site_A": 0.15, "Bader_charge_e": 0.87}, "emptiest_Rh_site_before_it_was_emptied": {"neighbours_A": {"Rh": [2.69, 2.69, 2.69, 2.69, 2.69, 2.69, 2.69, 2.69, 2.69, 2.69, 2.69, 2.69]}, "next_atom_beyond_those_A": 3.8, "Voronoi_volume_A3": 13.7}, "nearest_atom_to_that_site_now_A": 2.54, "Sn_to_that_A": 2.54, "over_the_lowest_form_eV": {"r²SCAN": 0.0}}, {"form": "B", "Sn": {"neighbours_A": {"Rh": [2.72, 2.72, 2.72, 2.73, 2.73, 2.73, 2.74, 2.74, 2.74, 2.74, 2.75, 2.75]}, "next_atom_beyond_those_A": 3.79, "Voronoi_volume_A3": 14.5, "from_the_nearest_Rh_site_A": 0.01, "Bader_charge_e": 0.89}, "emptiest_Rh_site_before_it_was_emptied": {"neighbours_A": {"Rh": [2.69, 2.69, 2.69, 2.69, 2.69, 2.69, 2.69, 2.69, 2.69, 2.69, 2.69, 2.69]}, "next_atom_beyond_those_A": 3.8, "Voronoi_volume_A3": 13.7}, "nearest_atom_to_that_site_now_A": 2.61, "Sn_to_that_A": 4.64, "over_the_lowest_form_eV": {"r²SCAN": 0.31}}], "lowest_form_over_the_lowest_state_of_Sn_here_eV": {"r²SCAN": 1.5, "PBEsol": 1.69, "RPBE": 1.39}, "main_hops": [{"hop": 1, "between_forms": ["A", "A"], "atoms_that_move_A": [["Sn", 2.4]], "Sn_at_the_top": {"neighbours_A": {"Rh": [2.49, 2.49, 2.49, 2.49]}, "next_atom_beyond_those_A": 2.97, "Voronoi_volume_A3": 17.8, "Bader_charge_e": 0.93}, "top_over_its_two_ends_eV": {"r²SCAN": [0.87, 0.87]}, "top_over_the_lowest_form_eV": {"r²SCAN": 0.87}}, {"hop": 2, "between_forms": ["A", "B"], "atoms_that_move_A": [["Rh", 2.58]], "Rh_at_the_top": {"neighbours_A": {"Rh": [2.45, 2.46, 2.47, 2.48, 2.87, 2.9, 2.93, 2.94]}, "next_atom_beyond_those_A": 3.42, "Voronoi_volume_A3": 17.2, "Bader_charge_e": 0.07}, "top_over_its_two_ends_eV": {"r²SCAN": [1.92, 1.62]}, "top_over_the_lowest_form_eV": {"r²SCAN": 1.92}}], "lowest_route_in_any_direction": {"hops_in_a_repeat": 7, "repeat_A": 2.69, "highest_hop": 2, "migration_barrier_eV": {"r²SCAN": 1.92, "PBEsol": 2.06, "RPBE": 1.77}}}, {"defect": "Sn as an interstitial, or on a site beside an interstitial Rh atom", "not_calculated": "The learned potential put this defect's forms, and any routes that it found, over 1 eV above another's."}], "at_the_boundary": [{"defect": "Sn on a site", "searched": {"PET-MAD": {"starts": 20, "forms": 4}, "r²SCAN": {"forms": 3}}, "forms": [{"form": "A", "Sn": {"height_A": 0.0, "neighbours_A": {"Rh": [2.73, 2.73, 2.74, 2.74, 2.75, 2.75, 2.75, 2.76, 2.82, 2.82, 2.82, 2.82]}, "next_atom_beyond_those_A": 3.79, "Voronoi_volume_A3": 15.3, "from_the_nearest_Rh_site_A": 0.05, "Bader_charge_e": 0.86}, "over_the_lowest_form_eV": {"r²SCAN": 0.0}}, {"form": "B", "Sn": {"height_A": 1.23, "neighbours_A": {"Rh": [2.56, 2.7, 2.7, 2.71, 2.72, 2.72, 2.74, 2.74, 2.77, 2.78, 2.78]}, "next_atom_beyond_those_A": 3.68, "Voronoi_volume_A3": 14.9, "from_the_nearest_Rh_site_A": 0.04, "Bader_charge_e": 0.89}, "over_the_lowest_form_eV": {"r²SCAN": 0.07}}], "lowest_form_over_the_lowest_state_of_Sn_here_eV": {"r²SCAN": 0.0, "PBEsol": 0.0, "RPBE": 0.0}}, {"defect": "Sn in place of Rh, with one Rh vacancy", "searched": {"PET-MAD": {"starts": 103, "forms": 76, "paths": 271}, "r²SCAN": {"forms": 12, "paths": 10, "further_tops_looked_at": 7}}, "forms": [{"form": "A", "Sn": {"height_A": 0.78, "neighbours_A": {"Rh": [2.62, 2.66, 2.66, 2.75, 2.75, 2.84, 2.84, 2.91, 3.06, 3.06]}, "next_atom_beyond_those_A": 3.37, "Voronoi_volume_A3": 17.9, "from_the_nearest_Rh_site_A": 0.49, "Bader_charge_e": 0.87}, "emptiest_Rh_site_before_it_was_emptied": {"height_A": 1.27, "neighbours_A": {"Rh": [2.53, 2.65, 2.65, 2.65, 2.65, 2.66, 2.69, 2.69, 2.74, 2.74, 2.74]}, "next_atom_beyond_those_A": 3.69, "Voronoi_volume_A3": 14.1}, "nearest_atom_to_that_site_now_A": 2.04, "Sn_to_that_A": 2.04, "over_the_lowest_form_eV": {"r²SCAN": 0.0}}, {"form": "B", "Sn": {"height_A": 1.24, "neighbours_A": {"Rh": [2.55, 2.63, 2.64, 2.7, 2.71, 2.76, 2.79, 2.8, 2.86, 2.9]}, "next_atom_beyond_those_A": 3.46, "Voronoi_volume_A3": 16.4, "from_the_nearest_Rh_site_A": 0.19, "Bader_charge_e": 0.87}, "emptiest_Rh_site_before_it_was_emptied": {"height_A": 1.27, "neighbours_A": {"Rh": [2.53, 2.65, 2.65, 2.65, 2.65, 2.66, 2.69, 2.69, 2.74, 2.74, 2.74]}, "next_atom_beyond_those_A": 3.69, "Voronoi_volume_A3": 14.1}, "nearest_atom_to_that_site_now_A": 2.42, "Sn_to_that_A": 2.5, "over_the_lowest_form_eV": {"r²SCAN": 0.29}}, {"form": "C", "Sn": {"height_A": 0.04, "neighbours_A": {"Rh": [2.7, 2.7, 2.73, 2.74, 2.76, 2.78, 2.78, 2.78, 2.8, 2.8, 2.8]}, "next_atom_beyond_those_A": 3.79, "Voronoi_volume_A3": 16.0, "from_the_nearest_Rh_site_A": 0.07, "Bader_charge_e": 0.82}, "emptiest_Rh_site_before_it_was_emptied": {"height_A": 1.27, "neighbours_A": {"Rh": [2.53, 2.65, 2.65, 2.65, 2.65, 2.66, 2.69, 2.69, 2.74, 2.74, 2.74]}, "next_atom_beyond_those_A": 3.69, "Voronoi_volume_A3": 14.1}, "nearest_atom_to_that_site_now_A": 2.44, "Sn_to_that_A": 2.68, "over_the_lowest_form_eV": {"r²SCAN": 0.34}}, {"form": "D", "Sn": {"height_A": 1.22, "neighbours_A": {"Rh": [2.56, 2.7, 2.7, 2.71, 2.71, 2.73, 2.73, 2.75, 2.77, 2.77, 2.78]}, "next_atom_beyond_those_A": 3.68, "Voronoi_volume_A3": 14.8, "from_the_nearest_Rh_site_A": 0.04, "Bader_charge_e": 0.87}, "emptiest_Rh_site_before_it_was_emptied": {"height_A": 1.27, "neighbours_A": {"Rh": [2.53, 2.65, 2.65, 2.65, 2.65, 2.66, 2.69, 2.69, 2.74, 2.74, 2.74]}, "next_atom_beyond_those_A": 3.69, "Voronoi_volume_A3": 14.1}, "nearest_atom_to_that_site_now_A": 2.39, "Sn_to_that_A": 3.66, "over_the_lowest_form_eV": {"r²SCAN": 0.58}}, {"form": "E", "Sn": {"height_A": 1.18, "neighbours_A": {"Rh": [2.54, 2.67, 2.69, 2.7, 2.73, 2.74, 2.77, 2.79, 2.8, 2.81]}, "next_atom_beyond_those_A": 3.55, "Voronoi_volume_A3": 16.3, "from_the_nearest_Rh_site_A": 0.13, "Bader_charge_e": 0.85}, "emptiest_Rh_site_before_it_was_emptied": {"height_A": 0.0, "neighbours_A": {"Rh": [2.69, 2.69, 2.72, 2.72, 2.72, 2.72, 2.74, 2.74, 2.74, 2.74, 2.74, 2.74]}, "next_atom_beyond_those_A": 3.84, "Voronoi_volume_A3": 14.5}, "nearest_atom_to_that_site_now_A": 2.61, "Sn_to_that_A": 2.61, "over_the_lowest_form_eV": {"r²SCAN": 0.64}}, {"form": "F", "Sn": {"height_A": 1.23, "neighbours_A": {"Rh": [2.56, 2.7, 2.71, 2.71, 2.71, 2.72, 2.75, 2.76, 2.77, 2.77, 2.78]}, "next_atom_beyond_those_A": 3.68, "Voronoi_volume_A3": 14.9, "from_the_nearest_Rh_site_A": 0.04, "Bader_charge_e": 0.88}, "emptiest_Rh_site_before_it_was_emptied": {"height_A": 0.0, "neighbours_A": {"Rh": [2.69, 2.69, 2.72, 2.72, 2.72, 2.72, 2.74, 2.74, 2.74, 2.74, 2.74, 2.74]}, "next_atom_beyond_those_A": 3.84, "Voronoi_volume_A3": 14.5}, "nearest_atom_to_that_site_now_A": 2.62, "Sn_to_that_A": 4.68, "over_the_lowest_form_eV": {"r²SCAN": 0.87}}], "lowest_form_over_the_lowest_state_of_Sn_here_eV": {"r²SCAN": 1.01, "PBEsol": 1.13, "RPBE": 0.91}, "main_hops": [{"hop": 1, "between_forms": ["B", "B"], "atoms_that_move_A": [["Sn", 2.31]], "Sn_at_the_top": {"height_A": 1.04, "neighbours_A": {"Rh": [2.51, 2.54, 2.58, 2.64, 2.65, 2.9, 2.91, 3.04, 3.06]}, "next_atom_beyond_those_A": 3.55, "Voronoi_volume_A3": 17.5, "Bader_charge_e": 0.88}, "top_over_its_two_ends_eV": {"r²SCAN": [0.21, 0.21]}, "top_over_the_lowest_form_eV": {"r²SCAN": 0.5}}, {"hop": 2, "between_forms": ["A", "D"], "atoms_that_move_A": [["Rh", 2.62]], "Rh_at_the_top": {"height_A": 1.1, "neighbours_A": {"Rh": [2.47, 2.54, 2.57, 2.75, 2.78, 2.85, 3.05], "Sn": [2.54]}, "next_atom_beyond_those_A": 3.19, "Voronoi_volume_A3": 16.9, "Bader_charge_e": -0.08}, "top_over_its_two_ends_eV": {"r²SCAN": [1.31, 0.73]}, "top_over_the_lowest_form_eV": {"r²SCAN": 1.31}}, {"hop": 3, "between_forms": ["E", "C"], "atoms_that_move_A": [["Sn", 2.55]], "Sn_at_the_top": {"height_A": 0.72, "neighbours_A": {"Rh": [2.47, 2.48, 2.5, 2.59, 2.87, 2.88, 2.91]}, "next_atom_beyond_those_A": 3.39, "Voronoi_volume_A3": 18.3, "Bader_charge_e": 0.9}, "top_over_its_two_ends_eV": {"r²SCAN": [0.79, 1.08]}, "top_over_the_lowest_form_eV": {"r²SCAN": 1.42}}, {"hop": 4, "between_forms": ["one that isn't listed", "one that isn't listed"], "atoms_that_move_A": [["Rh", 2.66]], "Rh_at_the_top": {"height_A": 0.73, "neighbours_A": {"Rh": [2.42, 2.42, 2.45, 2.59, 2.8, 2.84, 2.84]}, "next_atom_beyond_those_A": 3.38, "Voronoi_volume_A3": 17.6, "Bader_charge_e": 0.05}, "top_over_the_lowest_form_eV": {"r²SCAN": 2.02}}, {"hop": 5, "between_forms": ["B", "one that isn't listed"], "atoms_that_move_A": [["Rh", 2.71]], "Rh_at_the_top": {"height_A": 0.67, "neighbours_A": {"Rh": [2.34, 2.46, 2.52, 2.74, 2.92], "Sn": [2.91]}, "next_atom_beyond_those_A": 3.17, "Voronoi_volume_A3": 18.2, "Bader_charge_e": 0.05}, "top_over_the_lowest_form_eV": {"r²SCAN": 2.08}}, {"hop": 6, "between_forms": ["B", "F"], "atoms_that_move_A": [["Rh", 2.65]], "Rh_at_the_top": {"height_A": 0.76, "neighbours_A": {"Rh": [2.4, 2.42, 2.45, 2.61, 2.78, 2.82, 2.85]}, "next_atom_beyond_those_A": 3.33, "Voronoi_volume_A3": 17.5, "Bader_charge_e": 0.05}, "top_over_its_two_ends_eV": {"r²SCAN": [1.8, 1.22]}, "top_over_the_lowest_form_eV": {"r²SCAN": 2.09}}], "lowest_route_along_[1-10]": {"hops_in_a_repeat": 5, "repeat_A": {"[1-10]": 2.69, "[33-2]": 0.0}, "highest_hop": 2, "migration_barrier_eV": {"r²SCAN": 1.31, "PBEsol": 1.43, "RPBE": 1.22}}, "lowest_route_along_[33-2]": {"hops_in_a_repeat": 10, "repeat_A": {"[1-10]": 1.34, "[33-2]": 4.46}, "highest_hop": 6, "migration_barrier_eV": {"r²SCAN": 2.09, "PBEsol": 2.26, "RPBE": 1.93}}}, {"defect": "Sn as an interstitial, or on a site beside an interstitial Rh atom", "not_calculated": "The learned potential put this defect's forms, and any routes that it found, over 1 eV above another's."}], "result": {"in the perfect crystal": {"carried_in_r²SCAN_by": "Sn in place of Rh, with one Rh vacancy", "activation_energy_eV": {"r²SCAN": 3.42, "PBEsol": 3.75, "RPBE": 3.16}}, "along [1-10]": {"carried_in_r²SCAN_by": "Sn in place of Rh, with one Rh vacancy", "activation_energy_eV": {"r²SCAN": 2.32, "PBEsol": 2.56, "RPBE": 2.14}}, "along [33-2]": {"carried_in_r²SCAN_by": "Sn in place of Rh, with one Rh vacancy", "activation_energy_eV": {"r²SCAN": 3.1, "PBEsol": 3.39, "RPBE": 2.84}}, "segregation_energy_eV_negative_if_bound": {"r²SCAN": -0.29, "PBEsol": -0.32, "RPBE": -0.27}, "easiest_top_over_the_lowest_state_in_the_perfect_crystal_eV": {"r²SCAN": 2.03, "PBEsol": 2.24, "RPBE": 1.87}, "easiest_direction_less_the_perfect_crystal_eV": {"r²SCAN": -1.1, "PBEsol": -1.19, "RPBE": -1.03}, "agreement": "The methods agree on the sign. In r²SCAN, PBEsol and RPBE the activation energy is lower along the boundary. They span 0.16 eV, or 13% of the largest.", "with_the_segregation_energy_counted": {"about": "That difference plus the segregation energy is the change in the activation energy of the flux of Sn, while it's dilute and in equilibrium with the perfect crystal. A strongly bound one soon fills its sites, and then gains less.", "easiest_direction_less_the_perfect_crystal_eV": {"r²SCAN": -1.39, "PBEsol": -1.51, "RPBE": -1.3}, "agreement": "The methods agree on the sign. In r²SCAN, PBEsol and RPBE that flux has a lower activation energy along the boundary. They span 0.21 eV, or 14% of the largest."}, "log10_rates": {"about": "The common logarithm of (kT/h) exp(−E/kT), per second, with that activation energy as E. The prefactor is assumed, and entropies and correlation are left out, so it may be off by a few powers of ten.", "at_100_C": {"easiest direction": {"r²SCAN": -18.4, "PBEsol": -21.7, "RPBE": -16.0, "spread": 5.7}, "perfect crystal": {"r²SCAN": -33.3, "PBEsol": -37.8, "RPBE": -29.8, "spread": 8.0}}, "at_400_C": {"easiest direction": {"r²SCAN": -4.2, "PBEsol": -6.0, "RPBE": -2.9, "spread": 3.1}, "perfect crystal": {"r²SCAN": -12.5, "PBEsol": -14.9, "RPBE": -10.5, "spread": 4.4}}}}, "structures": {"of": "Sn in place of Rh, with one Rh vacancy, at the boundary, relaxed in r²SCAN", "cell_A": [[9.4061, 4.4566, 0.0], [0.0, 8.9132, 0.0], [0.0, 0.0, 27.7499]], "boundary_at_z_A": 13.87, "symbols": "Rh Rh Rh Rh Rh Rh Rh Rh Rh Rh Rh Rh Rh Rh Rh Rh Rh Rh Rh Rh Rh Rh Rh Rh Rh Rh Rh Rh Rh Rh Rh Rh Rh Rh Rh Rh Rh Rh Rh Rh Rh Rh Rh Rh Rh Rh Rh Rh Rh Rh Rh Rh Rh Rh Rh Rh Rh Rh Rh Rh Rh Rh Rh Rh Rh Rh Rh Rh Rh Rh Rh Rh Rh Rh Rh Rh Rh Rh Rh Rh Rh Rh Rh Rh Rh Rh Rh Rh Rh Rh Rh Rh Rh Rh Rh Rh Rh Rh Rh Rh Rh Rh Rh Rh Rh Rh Rh Rh Rh Rh Rh Rh Rh Rh Rh Rh Rh Rh Rh Rh Rh Rh Rh Rh Rh Rh Rh Rh Rh Rh Rh Rh Rh Rh Rh Rh Rh Rh Rh Rh Rh Rh Rh Rh Rh Rh Rh Rh Rh Rh Rh Rh Rh Rh Rh Rh Rh Rh Rh Rh Rh Rh Rh Rh Rh Rh Sn", "lowest_form_A": [[1.34, 3.24, 0.0], [2.69, 1.21, 1.27], [2.69, 1.21, 26.48], [2.69, 7.7, 0.0], [4.03, 5.67, 1.27], [4.03, 5.67, 26.48], [4.03, 12.15, 0.0], [5.38, 10.12, 1.27], [5.38, 10.12, 26.48], [5.38, 7.7, 0.0], [6.72, 5.67, 1.27], [6.72, 5.67, 26.48], [6.72, 12.15, 0.0], [8.06, 10.12, 1.27], [8.06, 10.12, 26.48], [8.06, 7.7, 0.0], [9.41, 5.67, 1.27], [9.41, 5.67, 26.48], [9.41, 12.15, 0.0], [10.75, 10.12, 1.27], [10.75, 10.12, 26.48], [2.69, 3.65, 2.33], [1.34, 1.63, 3.51], [1.34, 4.05, 4.65], [2.68, 2.03, 5.79], [1.34, 0.0, 6.94], [1.34, 2.44, 8.1], [2.68, 0.42, 9.24], [2.67, 2.84, 10.38], [1.34, 0.82, 11.57], [2.74, 1.19, 13.9], [1.34, 0.85, 16.18], [2.66, 2.84, 17.35], [2.68, 0.42, 18.52], [1.34, 2.44, 19.65], [1.34, 0.0, 20.81], [2.68, 2.03, 21.96], [1.34, 4.05, 23.1], [1.34, 1.63, 24.24], [2.69, 3.65, 25.42], [4.03, 8.11, 2.33], [2.69, 6.08, 3.51], [2.69, 8.51, 4.65], [4.03, 6.48, 5.79], [2.68, 4.46, 6.94], [2.69, 6.89, 8.09], [4.03, 4.86, 9.24], [4.03, 7.3, 10.36], [2.69, 5.27, 11.55], [2.7, 7.71, 12.61], [4.02, 5.66, 13.89], [2.7, 7.72, 15.16], [2.67, 5.24, 16.19], [4.02, 7.29, 17.38], [4.03, 4.86, 18.51], [2.69, 6.89, 19.66], [2.68, 4.46, 20.8], [4.03, 6.48, 21.96], [2.69, 8.51, 23.1], [2.69, 6.08, 24.24], [4.03, 8.1, 25.42], [5.37, 12.56, 2.33], [4.03, 10.54, 3.51], [4.03, 12.97, 4.65], [5.37, 10.94, 5.8], [4.03, 8.92, 6.94], [4.03, 11.35, 8.09], [5.37, 9.32, 9.24], [5.37, 11.75, 10.37], [4.03, 9.74, 11.54], [4.05, 12.15, 12.62], [5.38, 10.13, 13.88], [4.01, 12.16, 15.16], [4.02, 9.75, 16.21], [5.37, 11.75, 17.38], [5.37, 9.31, 18.52], [4.03, 11.35, 19.66], [4.03, 8.91, 20.81], [5.36, 10.94, 21.94], [4.03, 12.97, 23.1], [4.03, 10.54, 24.24], [5.37, 12.56, 25.42], [6.72, 8.11, 2.33], [5.38, 6.09, 3.51], [5.37, 8.51, 4.65], [6.72, 6.49, 5.8], [5.38, 4.46, 6.94], [5.37, 6.89, 8.08], [6.72, 4.86, 9.24], [6.72, 7.3, 10.37], [5.37, 5.27, 11.55], [5.36, 7.71, 12.61], [6.7, 5.68, 13.88], [5.37, 7.71, 15.15], [5.37, 5.27, 16.2], [6.72, 7.29, 17.38], [6.72, 4.86, 18.52], [5.38, 6.89, 19.66], [5.37, 4.46, 20.81], [6.72, 6.48, 21.94], [5.37, 8.51, 23.1], [5.38, 6.08, 24.24], [6.72, 8.11, 25.42], [8.06, 12.56, 2.33], [6.72, 10.54, 3.51], [6.72, 12.97, 4.65], [8.06, 10.94, 5.79], [6.72, 8.92, 6.94], [6.72, 11.35, 8.08], [8.06, 9.32, 9.24], [8.06, 11.75, 10.36], [6.72, 9.73, 11.56], [6.73, 12.16, 12.61], [8.06, 10.12, 13.89], [6.71, 12.17, 15.15], [6.72, 9.73, 16.2], [8.07, 11.74, 17.38], [8.06, 9.32, 18.52], [6.72, 11.34, 19.66], [6.72, 8.91, 20.81], [8.06, 10.94, 21.96], [6.72, 12.97, 23.1], [6.72, 10.54, 24.24], [8.06, 12.56, 25.42], [9.4, 8.11, 2.33], [8.06, 6.09, 3.51], [8.06, 8.51, 4.65], [9.41, 6.48, 5.79], [8.06, 4.46, 6.94], [8.06, 6.89, 8.09], [9.41, 4.87, 9.24], [9.42, 7.3, 10.38], [8.07, 5.28, 11.54], [8.04, 7.69, 12.62], [9.35, 5.64, 13.9], [8.08, 7.71, 15.16], [8.07, 5.29, 16.21], [9.43, 7.3, 17.35], [9.41, 4.87, 18.52], [8.07, 6.89, 19.66], [8.06, 4.46, 20.81], [9.41, 6.48, 21.96], [8.06, 8.51, 23.1], [8.06, 6.09, 24.24], [9.4, 8.11, 25.42], [10.75, 12.56, 2.33], [9.4, 10.54, 3.51], [9.4, 12.97, 4.65], [10.75, 10.94, 5.8], [9.41, 8.92, 6.94], [9.4, 11.35, 8.09], [10.75, 9.33, 9.25], [10.75, 11.75, 10.38], [9.4, 9.73, 11.55], [9.39, 12.17, 12.61], [10.75, 10.25, 13.9], [9.39, 12.17, 15.16], [9.43, 9.7, 16.19], [10.75, 11.76, 17.37], [10.75, 9.33, 18.49], [9.4, 11.35, 19.66], [9.41, 8.92, 20.8], [10.75, 10.94, 21.95], [9.4, 12.97, 23.1], [9.4, 10.54, 24.24], [10.75, 12.56, 25.42], [1.34, 3.31, 13.1]], "top_of_the_easiest_route_A": [[1.34, 3.24, 0.0], [2.69, 1.21, 1.27], [2.69, 1.21, 26.48], [2.69, 7.7, 0.0], [4.03, 5.67, 1.27], [4.03, 5.67, 26.48], [4.03, 12.15, 0.0], [5.38, 10.12, 1.27], [5.38, 10.12, 26.48], [5.38, 7.7, 0.0], [6.72, 5.67, 1.27], [6.72, 5.67, 26.48], [6.72, 12.15, 0.0], [8.06, 10.12, 1.27], [8.06, 10.12, 26.48], [8.06, 7.7, 0.0], [9.41, 5.67, 1.27], [9.41, 5.67, 26.48], [9.41, 12.15, 0.0], [10.75, 10.12, 1.27], [10.75, 10.12, 26.48], [2.68, 3.65, 2.33], [1.34, 1.62, 3.51], [1.33, 4.04, 4.65], [2.67, 2.02, 5.79], [1.33, -0.01, 6.94], [1.34, 2.42, 8.1], [2.67, 0.39, 9.23], [2.68, 2.81, 10.38], [1.33, 0.74, 11.54], [2.76, 1.06, 13.84], [1.39, 0.91, 16.16], [2.72, 2.87, 17.44], [2.7, 0.45, 18.53], [1.35, 2.46, 19.67], [1.36, 0.02, 20.81], [2.7, 2.04, 21.97], [1.35, 4.07, 23.1], [1.35, 1.64, 24.24], [2.69, 3.65, 25.42], [4.03, 8.1, 2.33], [2.68, 6.08, 3.51], [2.68, 8.5, 4.65], [4.02, 6.47, 5.79], [2.67, 4.44, 6.94], [2.67, 6.87, 8.08], [4.01, 4.84, 9.24], [4.01, 7.27, 10.36], [2.69, 5.24, 11.55], [2.66, 7.64, 12.61], [4.02, 5.64, 13.91], [2.72, 7.73, 15.16], [2.72, 5.37, 16.3], [4.06, 7.35, 17.4], [4.07, 4.9, 18.52], [2.7, 6.92, 19.67], [2.7, 4.48, 20.82], [4.04, 6.5, 21.96], [2.69, 8.52, 23.11], [2.69, 6.09, 24.24], [4.03, 8.11, 25.42], [5.37, 12.56, 2.33], [4.03, 10.54, 3.51], [4.02, 12.96, 4.65], [5.36, 10.93, 5.8], [4.02, 8.9, 6.94], [4.03, 11.33, 8.08], [5.35, 9.3, 9.24], [5.34, 11.73, 10.4], [4.01, 9.7, 11.55], [4.01, 12.12, 12.8], [5.4, 10.13, 13.89], [2.34, 12.24, 14.97], [4.04, 9.82, 16.18], [5.37, 11.78, 17.36], [5.39, 9.36, 18.52], [4.05, 11.37, 19.68], [4.04, 8.94, 20.82], [5.38, 10.96, 21.96], [4.04, 12.98, 23.1], [4.04, 10.55, 24.24], [5.38, 12.57, 25.42], [6.72, 8.1, 2.33], [5.37, 6.08, 3.51], [5.36, 8.5, 4.64], [6.71, 6.47, 5.79], [5.36, 4.44, 6.94], [5.35, 6.87, 8.08], [6.69, 4.84, 9.24], [6.68, 7.27, 10.36], [5.34, 5.23, 11.58], [5.33, 7.67, 12.62], [6.69, 5.65, 13.9], [5.39, 7.72, 15.15], [5.38, 5.27, 16.2], [6.73, 7.31, 17.38], [6.74, 4.88, 18.52], [5.4, 6.92, 19.67], [5.39, 4.48, 20.82], [6.74, 6.5, 21.95], [5.38, 8.52, 23.1], [5.38, 6.09, 24.24], [6.72, 8.11, 25.42], [8.06, 12.56, 2.33], [6.71, 10.54, 3.51], [6.71, 12.96, 4.65], [8.05, 10.93, 5.8], [6.7, 8.9, 6.94], [6.7, 11.33, 8.09], [8.04, 9.3, 9.23], [8.03, 11.74, 10.37], [6.69, 9.7, 11.55], [6.7, 12.13, 12.63], [8.07, 10.11, 13.9], [6.7, 12.17, 15.16], [6.71, 9.76, 16.21], [8.08, 11.76, 17.38], [8.07, 9.33, 18.51], [6.73, 11.37, 19.66], [6.73, 8.94, 20.82], [8.07, 10.96, 21.95], [6.73, 12.98, 23.1], [6.72, 10.55, 24.24], [8.06, 12.57, 25.42], [9.4, 8.1, 2.33], [8.06, 6.08, 3.51], [8.05, 8.5, 4.65], [9.4, 6.47, 5.8], [8.05, 4.44, 6.94], [8.03, 6.87, 8.07], [9.39, 4.84, 9.23], [9.36, 7.26, 10.33], [8.04, 5.25, 11.55], [7.97, 7.67, 12.62], [9.36, 5.63, 13.88], [8.08, 7.72, 15.16], [8.09, 5.29, 16.2], [9.45, 7.32, 17.36], [9.43, 4.89, 18.51], [8.08, 6.92, 19.66], [8.08, 4.48, 20.81], [9.42, 6.5, 21.95], [8.07, 8.52, 23.1], [8.07, 6.1, 24.24], [9.41, 8.11, 25.42], [10.74, 12.56, 2.33], [9.4, 10.54, 3.51], [9.4, 12.96, 4.65], [10.74, 10.93, 5.79], [9.39, 8.9, 6.94], [9.38, 11.32, 8.09], [10.73, 9.3, 9.24], [10.73, 11.7, 10.36], [9.36, 9.74, 11.54], [9.38, 12.14, 12.62], [10.76, 10.16, 13.93], [9.42, 12.18, 15.15], [9.44, 9.71, 16.2], [10.77, 11.79, 17.38], [10.75, 9.35, 18.52], [9.42, 11.37, 19.66], [9.41, 8.94, 20.81], [10.76, 10.96, 21.96], [9.41, 12.98, 23.1], [9.41, 10.55, 24.24], [10.75, 12.57, 25.42], [1.23, 3.22, 12.69]]}, "run_times": ["search for forms and paths on the learned potential PET-MAD, 13 runs (107 to 168 atoms): 2 to 3,283 s each on 8 vCPUs (AMD EPYC, Intel Xeon).", "search for forms and paths on the learned potential PET-MAD, 2 runs (167 to 169 atoms): 1,311 to 7,285 s each on 16 vCPUs (AMD EPYC).", "force constants on the learned potential PET-MAD, from which DFT's optimiser starts, 12 runs (167 to 168 atoms): 55 to 183 s each on 8 vCPUs (AMD EPYC, Intel Xeon).", "r²SCAN relaxations of forms, paths and saddles in the DFT code, 13 runs (167 to 168 atoms): 13 to 93 s each on one H100.", "r²SCAN single point, with a search for lower electronic states, in the DFT code, 19 runs (107 to 168 atoms): 33 to 89 s each on one H100.", "PBEsol stresses of the perfect crystal, for its lattice, in the DFT code (1 atoms): 6 s on 16 vCPUs (AMD EPYC).", "PBEsol single point, with a search for lower electronic states, in the DFT code, 6 runs (167 to 168 atoms): 32 to 37 s each on one H100.", "RPBE stresses of the perfect crystal, for its lattice, in the DFT code (1 atoms): 5 s on 16 vCPUs (AMD EPYC).", "RPBE single point, with a search for lower electronic states, in the DFT code, 5 runs (167 to 168 atoms): 34 to 48 s each on one H100.", "r²SCAN single point, with a search for lower electronic states, in the DFT code, 2 runs (108 to 168 atoms): 39 to 84 s each on one H200.", "RPBE single point, with a search for lower electronic states, in the DFT code (168 atoms): 39 s on one H200.", "r²SCAN relaxations of forms, paths and saddles in the DFT code, 5 runs (107 to 108 atoms): 267 to 565 s each on 8 vCPUs (AMD EPYC 9755, Intel Xeon 6975P-C).", "PBEsol single point, with a search for lower electronic states, in the DFT code, 4 runs (107 to 108 atoms): 139 to 427 s each on 8 vCPUs (AMD EPYC, AMD EPYC 9755, Intel Xeon 6975P-C).", "RPBE single point, with a search for lower electronic states, in the DFT code, 4 runs (107 to 108 atoms): 259 to 444 s each on 8 vCPUs (AMD EPYC, AMD EPYC 9755)."]}